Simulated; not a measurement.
{"material": "R-3m KTbS₂(10-14) on Cmc2₁ Mg₂PN₃(100)", "family": "junctions of semiconductors and insulators", "design": {"substrate": "Mg2PN3", "film": "KTbS2", "fit": 1}, "method": "One abrupt interface between two stoichiometric slabs in vacuum, at 0 K, with the film strained to the substrate. Indices are on the axes of each space group's standard setting. Each crystal was relaxed beforehand in r²SCAN+rVV10 in VASP. The learned potential PET-MAD ranked its faces and endings, and with D3 chose the arrangement, and but for magnetic metals and some other magnets set the film's thinning and inner displacements and each slab's far face, which DFT holds as they are. r²SCAN+rVV10 in our DFT code (PAW, 480 eV, dipole correction) relaxed up to 6 Å on each side of the interface, and the same atoms of each slab alone, for up to three pairs of endings. The values are those of the pair with the highest work of separation less the cost of its two cuts, which is the potential's less what the bare slabs gain in DFT. Band edges are those of the unstrained bulk crystals in HSE06, plus any spin–orbit shift from r²SCAN in VASP, lined up by the atoms' potentials in each slab's middle, and followed to the interface along any field there.", "check_against_measurements": {"summary": "The valence offsets were compared with published measurements on 103 pairs, whatever face was measured, and the conduction offsets on 40, many of them derived from measured gaps. They were 0.91 and 0.93 eV off (root mean square). Half of the valence offsets were within 0.38 eV, but 19 missed by over 1 eV, and the worst by 3.9 eV. Sorted afterwards, those with a face that is said to be made neutral by a partly filled plane, or with a warning of a field, did no better than predicting no change, and those with a gap of over 6 eV were about 1.2 eV off. The work and the dipole are unchecked. About a fifth of the library was added after this comparison: most of its magnets, ordered alloys and semimetals, every crystal of over 24 atoms, and those with Pr, Nd or a noble gas.", "properties": {"valence offset": {"bar": "missed, with a mean error in a change of 0.92 eV, against a bar of 0.35 and 1.76 for predicting no change", "least_change_taken_as_resolved": "0.95 eV"}, "conduction offset": {"bar": "missed, with a mean error in a change of 0.70 eV, against a bar of 0.35 and 1.42 for predicting no change", "least_change_taken_as_resolved": "0.95 eV"}}}, "known_limit": "Where our DFT code holds a lanthanide's 4f shell in the core, it uses pslibrary's PAW files with an added f projector. That projector was set by agreement with VASP, so a repeat in VASP isn't wholly independent.", "warnings": ["The 4f electrons of Tb are held in the core, as for a trivalent atom, by pslibrary's PAW files with an added f projector that was set by agreement with VASP.", "Nothing tests how far the two crystals would react in time, or whether this interface could be grown. Other faces, endings or oxygen contents can give very different values."], "substrate": {"formula": "Mg2PN3", "space_group": "Cmc2_1", "lattice_lengths_A": [9.699, 5.637, 4.687], "face": "(100)", "cells_in_the_ending": 1, "outer_planes_before_relaxing": "Mg₂N₂, P₂N₂ at 1.6 Å, Mg₂N₂ at 3.1 Å", "on_the_relaxed_bare_face": "each element's outermost atom lies at a depth of 0.0 Å for Mg, 0.1 Å for N and 1.5 Å for P", "hse06_gap_eV": 5.15, "r2scan_rvv10_gap_without_spin_orbit_coupling_eV": 4.32, "spin_orbit_coupling_included": false, "bare_ionisation_energy_eV": 4.45, "bare_electron_affinity_eV": -0.7}, "film": {"formula": "KTbS2", "space_group": "R-3m", "lattice_lengths_A": [4.038, 4.038, 21.829], "face": "(10-14)", "cells_in_the_ending": 1, "outer_planes_before_relaxing": "KTbS, S at 0.4 Å, KTbS at 3.1 Å", "on_the_relaxed_bare_face": "each element's outermost atom lies at a depth of 0.0 Å for K, 0.0 Å for S and 0.4 Å for Tb", "note": "The lattice lengths are the unstrained crystal's, and the bare levels the strained film's.", "hse06_gap_eV": 3.14, "r2scan_rvv10_gap_without_spin_orbit_coupling_eV": 2.6, "spin_orbit_coupling_included": true, "bare_ionisation_energy_eV": 5.39, "bare_electron_affinity_eV": 2.25}, "fit": "3 cells of KTbS₂(10-14) on 4 of Mg₂PN₃(100), with [12-3-1] along [001], in 105.7 Å² and 276 atoms; the film is strained by +3.2% and −2.2% in the plane and +0.1% along its normal", "values": {"valence_offset_eV": -0.46, "conduction_offset_eV": -2.47, "work_of_separation_J_per_m2": 0.79, "shortest_distance_across_A": 2.43, "interface_dipole_eV": 0.48, "alignment": "staggered (type II), with the lower conduction edge in KTbS₂ and the higher valence edge in Mg₂PN₃"}, "standard_errors": {}, "definitions": {"valence_offset_eV": "The film's valence edge less the substrate's.", "conduction_offset_eV": "The film's conduction edge less the substrate's.", "work_of_separation_J_per_m2": "The energy to part the interface into two relaxed slabs, with the film still strained.", "shortest_distance_across_A": "The shortest distance between an atom of the substrate and one of the film.", "interface_dipole_eV": "How far joining raises the film's levels against the substrate's, from where a common vacuum level puts them."}, "search": ["the learned potential PET-MAD, with D3's dispersion, relaxed 32 placings, and has a work of separation of 0.81 J/m² for this one", "Mg₂PN₃ ends, before relaxing and in one cell of its face, in Mg₂N₂, P₂N₂ at 1.6 Å, Mg₂N₂ at 3.1 Å", "KTbS₂ ends, before relaxing and in one cell of its face, in KTbS, S at 0.4 Å, KTbS at 3.1 Å", "the potential has no spin, and was given Y in place of Tb"], "other_endings": [], "bonding": "shortest distance across 2.43 Å (Tb–N, the film's atom first); contacts within 1.17 times their covalent radii and 0.7 Å of both atoms' shortest: Tb–N 2.8 per nm² at 2.43–2.73 Å, S–Mg 5.7 per nm² at 2.45–2.76 Å, K–Mg 2.8 per nm² at 3.00–3.28 Å, Tb–Mg 0.9 per nm² at 3.19 Å, K–N 0.9 per nm² at 3.20 Å", "structure": {"cell_A": [[-9.373, 0.0, 0.0], [-4.687, -11.274, 0.0], [0.0, 0.0, 51.2]], "symbols": "Mg Mg N N P P N N N N Mg Mg Mg Mg N N P P N N N N Mg Mg Mg Mg N N P P N N N N Mg Mg Mg Mg N N P P N N N N Mg Mg Mg Mg N N P P N N N N Mg Mg Mg Mg N N P P N N N N Mg Mg Mg Mg N N P P N N N N Mg Mg Mg Mg N N P P N N N N Mg Mg Mg Mg N N P P N N N N Mg Mg Mg Mg N N P P N N N N Mg Mg Mg Mg N N P P N N N N Mg Mg Mg Mg N N P P N N N N Mg Mg Mg Mg N N P P N N N N Mg Mg Mg Mg N N P P N N N N Mg Mg Mg Mg N N P P N N N N Mg Mg Mg Mg N N P P N N N N Mg Mg S K Tb S S K Tb S S K Tb S S K Tb S S K Tb S S K Tb S S K Tb S S K Tb S S K Tb S S K Tb S S K Tb S S K Tb S S K Tb S S K Tb S S K Tb S S K Tb S S K Tb S S K Tb S S K Tb S S K Tb S S K Tb S", "substrate_atoms": 192, "positions_from_the_learned_potential_A": [[-6.99, -3.74, 6.68], [-4.65, -1.89, 6.69], [-4.9, -3.91, 6.79], [-7.24, -1.73, 6.79], [-6.93, -0.93, 8.16], [-9.27, -4.7, 8.16], [-5.26, -0.61, 8.18], [-7.6, -5.02, 8.18], [-7.26, -1.71, 9.54], [-4.92, -3.92, 9.54], [-4.7, -1.88, 9.77], [-7.04, -3.76, 9.77], [-7.04, -0.94, 11.45], [-4.69, -4.7, 11.45], [-4.92, -1.11, 11.67], [-7.27, -4.53, 11.67], [-6.93, -3.73, 13.03], [-9.27, -1.91, 13.03], [-5.27, -3.44, 13.03], [-7.61, -2.2, 13.03], [-7.27, -4.53, 14.4], [-4.92, -1.11, 14.4], [-4.69, -4.7, 14.62], [-7.04, -0.94, 14.62], [-7.04, -3.75, 16.3], [-4.69, -1.88, 16.3], [-4.92, -3.93, 16.52], [-7.27, -1.71, 16.52], [-6.93, -0.91, 17.88], [-9.27, -4.72, 17.88], [-5.27, -0.62, 17.88], [-7.61, -5.02, 17.88], [-7.27, -1.71, 19.24], [-4.92, -3.93, 19.24], [-4.69, -1.87, 19.45], [-7.03, -3.76, 19.43], [-7.09, -0.88, 21.09], [-4.66, -4.83, 21.03], [-4.97, -0.97, 21.24], [-7.31, -4.61, 21.24], [-6.87, -3.79, 22.54], [-9.35, -1.98, 22.72], [-5.26, -3.37, 22.38], [-7.66, -2.29, 22.65], [-6.93, -4.65, 23.89], [-4.9, -1.15, 23.94], [-4.73, -4.61, 23.94], [-6.91, -1.01, 23.98], [-2.31, -3.74, 6.68], [-9.34, -1.89, 6.69], [-9.59, -3.91, 6.79], [-2.56, -1.73, 6.79], [-2.24, -0.93, 8.16], [-4.58, -4.7, 8.16], [-0.57, -0.61, 8.18], [-2.92, -5.02, 8.18], [-2.58, -1.71, 9.54], [-9.6, -3.92, 9.54], [-9.38, -1.88, 9.77], [-2.35, -3.76, 9.77], [-2.35, -0.94, 11.45], [-9.38, -4.7, 11.45], [-9.61, -1.11, 11.67], [-2.58, -4.53, 11.67], [-2.24, -3.73, 13.03], [-4.59, -1.91, 13.03], [-9.95, -3.44, 13.03], [-2.92, -2.2, 13.03], [-2.58, -4.53, 14.4], [-9.61, -1.11, 14.4], [-9.38, -4.7, 14.62], [-2.35, -0.94, 14.62], [-2.35, -3.75, 16.3], [-9.38, -1.88, 16.3], [-9.61, -3.93, 16.52], [-2.58, -1.71, 16.52], [-2.24, -0.91, 17.88], [-4.59, -4.72, 17.88], [-0.58, -0.62, 17.88], [-2.92, -5.02, 17.88], [-2.58, -1.71, 19.24], [-9.61, -3.93, 19.24], [-9.38, -1.88, 19.49], [-2.35, -3.77, 19.48], [-2.3, -0.83, 21.09], [-9.4, -4.78, 21.09], [-9.59, -1.04, 21.41], [-2.58, -4.64, 21.34], [-2.28, -3.72, 22.65], [-4.59, -1.85, 22.51], [-9.97, -3.52, 22.61], [-2.94, -2.17, 22.45], [-2.72, -4.27, 24.08], [-9.8, -1.38, 24.16], [-8.99, -4.59, 24.2], [-2.68, -1.08, 24.23], [-6.99, -9.38, 6.68], [-4.65, -7.53, 6.69], [-4.9, -9.54, 6.79], [-7.24, -7.36, 6.79], [-6.93, -6.57, 8.16], [-9.27, -10.34, 8.16], [-5.26, -6.25, 8.18], [-7.6, -10.66, 8.18], [-7.26, -7.35, 9.54], [-4.92, -9.56, 9.54], [-4.7, -7.51, 9.77], [-7.04, -9.4, 9.77], [-7.04, -6.57, 11.45], [-4.69, -10.34, 11.45], [-4.92, -6.75, 11.67], [-7.27, -10.16, 11.67], [-6.93, -9.37, 13.03], [-9.27, -7.54, 13.03], [-5.27, -9.08, 13.03], [-7.61, -7.84, 13.03], [-7.27, -10.16, 14.4], [-4.92, -6.75, 14.4], [-4.69, -10.34, 14.62], [-7.04, -6.57, 14.62], [-7.04, -9.39, 16.3], [-4.69, -7.52, 16.3], [-4.92, -9.56, 16.52], [-7.27, -7.35, 16.52], [-6.93, -6.55, 17.88], [-9.27, -10.36, 17.88], [-5.27, -6.26, 17.88], [-7.61, -10.65, 17.88], [-7.27, -7.35, 19.24], [-4.92, -9.56, 19.24], [-4.71, -7.53, 19.48], [-7.04, -9.39, 19.5], [-7.08, -6.66, 21.23], [-4.71, -10.24, 21.23], [-4.94, -6.88, 21.44], [-7.24, -10.08, 21.5], [-6.93, -9.38, 22.95], [-9.26, -7.51, 22.92], [-5.25, -9.1, 23.02], [-7.6, -7.83, 22.97], [-7.33, -10.24, 24.3], [-4.66, -6.63, 24.17], [-4.68, -10.63, 24.4], [-6.7, -6.62, 24.41], [-11.68, -9.38, 6.68], [-9.34, -7.53, 6.69], [-9.59, -9.54, 6.79], [-11.93, -7.36, 6.79], [-11.61, -6.57, 8.16], [-4.58, -10.34, 8.16], [-9.95, -6.25, 8.18], [-12.29, -10.66, 8.18], [-11.95, -7.35, 9.54], [-9.6, -9.56, 9.54], [-9.38, -7.51, 9.77], [-11.73, -9.4, 9.77], [-11.72, -6.57, 11.45], [-9.38, -10.34, 11.45], [-9.61, -6.75, 11.67], [-11.95, -10.16, 11.67], [-11.62, -9.37, 13.03], [-4.59, -7.54, 13.03], [-9.95, -9.08, 13.03], [-12.3, -7.84, 13.03], [-11.95, -10.16, 14.4], [-9.61, -6.75, 14.4], [-9.38, -10.34, 14.62], [-11.72, -6.57, 14.62], [-11.72, -9.39, 16.3], [-9.38, -7.52, 16.3], [-9.61, -9.56, 16.52], [-11.95, -7.35, 16.52], [-11.62, -6.55, 17.88], [-4.59, -10.36, 17.88], [-9.95, -6.26, 17.88], [-12.3, -10.65, 17.88], [-11.95, -7.35, 19.24], [-9.61, -9.56, 19.24], [-9.38, -7.52, 19.48], [-11.72, -9.39, 19.46], [-11.69, -6.68, 21.2], [-9.39, -10.23, 21.21], [-9.56, -6.81, 21.47], [-11.94, -10.1, 21.38], [-11.61, -9.4, 22.82], [-4.51, -7.56, 22.87], [-9.94, -9.06, 22.9], [-12.24, -7.86, 22.85], [-11.96, -10.32, 24.1], [-9.62, -6.62, 24.25], [-9.54, -10.36, 24.44], [-11.8, -6.27, 24.37], [-12.35, -10.07, 44.52], [-9.13, -1.83, 44.5], [-3.74, -3.75, 44.14], [-2.78, -1.09, 44.17], [-9.88, -11.19, 41.5], [-12.88, -10.45, 41.43], [-2.67, -1.03, 41.43], [-9.58, -2.16, 41.25], [-2.69, -1.03, 38.66], [-4.1, -4.03, 38.48], [-9.57, -2.15, 38.48], [-13.33, -10.78, 38.3], [-6.45, -9.6, 35.71], [-3.18, -1.33, 35.53], [-13.33, -10.72, 35.53], [-4.59, -4.33, 35.36], [-13.34, -10.66, 32.77], [-10.06, -2.39, 32.59], [-4.6, -4.26, 32.59], [-3.67, -1.63, 32.41], [-6.13, -0.52, 29.85], [-13.82, -10.99, 29.8], [-3.59, -1.57, 29.65], [-1.17, -2.73, 29.39], [-3.47, -1.44, 26.78], [-5.19, -4.53, 26.9], [-10.39, -2.45, 26.6], [-4.8, -11.12, 26.86], [-4.54, -6.31, 44.52], [-6.0, -9.35, 44.5], [-9.99, -11.26, 44.14], [-9.02, -8.61, 44.17], [-11.44, -7.43, 41.5], [-5.07, -6.7, 41.43], [-8.92, -8.54, 41.43], [-6.45, -9.68, 41.25], [-8.94, -8.55, 38.66], [-5.66, -0.27, 38.48], [-6.45, -9.66, 38.48], [-5.52, -7.02, 38.3], [-8.01, -5.85, 35.71], [-9.43, -8.84, 35.53], [-5.52, -6.96, 35.53], [-6.15, -0.57, 35.36], [-5.52, -6.9, 32.77], [-6.94, -9.9, 32.59], [-6.16, -0.51, 32.59], [-9.92, -9.14, 32.41], [-12.44, -8.04, 29.83], [-6.05, -7.24, 29.71], [-9.94, -9.16, 29.67], [-7.43, -10.21, 29.52], [-9.9, -9.31, 26.82], [-6.56, -0.85, 26.97], [-7.26, -10.05, 26.73], [-6.67, -7.43, 26.71], [-6.1, -2.55, 44.52], [-7.56, -5.59, 44.5], [-11.55, -7.51, 44.14], [-10.59, -4.85, 44.17], [-3.63, -3.68, 41.5], [-6.63, -2.94, 41.43], [-10.48, -4.78, 41.43], [-8.01, -5.92, 41.25], [-10.5, -4.79, 38.66], [-11.91, -7.78, 38.48], [-8.01, -5.9, 38.48], [-7.08, -3.27, 38.3], [-9.57, -2.09, 35.71], [-10.99, -5.08, 35.53], [-7.08, -3.2, 35.53], [-12.4, -8.08, 35.36], [-7.09, -3.15, 32.77], [-8.5, -6.14, 32.59], [-12.41, -8.02, 32.59], [-11.48, -5.38, 32.41], [-4.61, -4.19, 29.83], [-7.64, -3.58, 29.67], [-11.51, -5.4, 29.63], [-9.07, -6.56, 29.47], [-11.66, -5.53, 26.93], [-3.59, -8.33, 26.6], [-9.25, -6.63, 26.69], [-8.32, -4.0, 26.57]], "relaxed_positions_A": [[-6.99, -3.74, 6.68], [-4.65, -1.89, 6.69], [-4.9, -3.91, 6.79], [-7.24, -1.73, 6.79], [-6.93, -0.93, 8.16], [-9.27, -4.7, 8.16], [-5.26, -0.61, 8.18], [-7.6, -5.02, 8.18], [-7.26, -1.71, 9.54], [-4.92, -3.92, 9.54], [-4.7, -1.88, 9.77], [-7.04, -3.76, 9.77], [-7.04, -0.94, 11.45], [-4.69, -4.7, 11.45], [-4.92, -1.11, 11.67], [-7.27, -4.53, 11.67], [-6.93, -3.73, 13.03], [-9.27, -1.91, 13.03], [-5.27, -3.44, 13.03], [-7.61, -2.2, 13.03], [-7.27, -4.53, 14.4], [-4.92, -1.11, 14.4], [-4.69, -4.7, 14.62], [-7.04, -0.94, 14.62], [-7.04, -3.75, 16.3], [-4.69, -1.88, 16.3], [-4.92, -3.93, 16.52], [-7.27, -1.71, 16.52], [-6.93, -0.91, 17.88], [-9.27, -4.72, 17.88], [-5.27, -0.62, 17.88], [-7.61, -5.02, 17.88], [-7.27, -1.71, 19.24], [-4.92, -3.93, 19.24], [-4.7, -1.87, 19.45], [-7.04, -3.75, 19.44], [-7.09, -0.88, 21.1], [-4.67, -4.83, 21.04], [-4.97, -0.97, 21.25], [-7.3, -4.6, 21.25], [-6.87, -3.78, 22.56], [-9.34, -1.98, 22.72], [-5.25, -3.37, 22.4], [-7.65, -2.27, 22.65], [-6.93, -4.63, 23.92], [-4.89, -1.14, 23.95], [-4.72, -4.58, 23.97], [-6.91, -1.02, 24.01], [-2.31, -3.74, 6.68], [-9.34, -1.89, 6.69], [-9.59, -3.91, 6.79], [-2.56, -1.73, 6.79], [-2.24, -0.93, 8.16], [-4.58, -4.7, 8.16], [-0.57, -0.61, 8.18], [-2.92, -5.02, 8.18], [-2.58, -1.71, 9.54], [-9.6, -3.92, 9.54], [-9.38, -1.88, 9.77], [-2.35, -3.76, 9.77], [-2.35, -0.94, 11.45], [-9.38, -4.7, 11.45], [-9.61, -1.11, 11.67], [-2.58, -4.53, 11.67], [-2.24, -3.73, 13.03], [-4.59, -1.91, 13.03], [-9.95, -3.44, 13.03], [-2.92, -2.2, 13.03], [-2.58, -4.53, 14.4], [-9.61, -1.11, 14.4], [-9.38, -4.7, 14.62], [-2.35, -0.94, 14.62], [-2.35, -3.75, 16.3], [-9.38, -1.88, 16.3], [-9.61, -3.93, 16.52], [-2.58, -1.71, 16.52], [-2.24, -0.91, 17.88], [-4.59, -4.72, 17.88], [-0.58, -0.62, 17.88], [-2.92, -5.02, 17.88], [-2.58, -1.71, 19.24], [-9.61, -3.93, 19.24], [-9.38, -1.88, 19.49], [-2.35, -3.76, 19.48], [-2.3, -0.83, 21.09], [-9.39, -4.78, 21.09], [-9.59, -1.04, 21.41], [-2.59, -4.64, 21.36], [-2.27, -3.71, 22.67], [-4.59, -1.85, 22.53], [-9.96, -3.52, 22.61], [-2.93, -2.16, 22.47], [-2.68, -4.24, 24.11], [-9.8, -1.38, 24.16], [-9.0, -4.61, 24.19], [-2.68, -1.05, 24.22], [-6.99, -9.38, 6.68], [-4.65, -7.53, 6.69], [-4.9, -9.54, 6.79], [-7.24, -7.36, 6.79], [-6.93, -6.57, 8.16], [-9.27, -10.34, 8.16], [-5.26, -6.25, 8.18], [-7.6, -10.66, 8.18], [-7.26, -7.35, 9.54], [-4.92, -9.56, 9.54], [-4.7, -7.51, 9.77], [-7.04, -9.4, 9.77], [-7.04, -6.57, 11.45], [-4.69, -10.34, 11.45], [-4.92, -6.75, 11.67], [-7.27, -10.16, 11.67], [-6.93, -9.37, 13.03], [-9.27, -7.54, 13.03], [-5.27, -9.08, 13.03], [-7.61, -7.84, 13.03], [-7.27, -10.16, 14.4], [-4.92, -6.75, 14.4], [-4.69, -10.34, 14.62], [-7.04, -6.57, 14.62], [-7.04, -9.39, 16.3], [-4.69, -7.52, 16.3], [-4.92, -9.56, 16.52], [-7.27, -7.35, 16.52], [-6.93, -6.55, 17.88], [-9.27, -10.36, 17.88], [-5.27, -6.26, 17.88], [-7.61, -10.65, 17.88], [-7.27, -7.35, 19.24], [-4.92, -9.56, 19.24], [-4.71, -7.53, 19.48], [-7.05, -9.38, 19.5], [-7.07, -6.66, 21.23], [-4.71, -10.23, 21.24], [-4.94, -6.88, 21.44], [-7.23, -10.07, 21.51], [-6.93, -9.37, 22.96], [-9.26, -7.52, 22.92], [-5.25, -9.1, 23.03], [-7.59, -7.82, 22.98], [-7.33, -10.22, 24.32], [-4.65, -6.61, 24.16], [-4.67, -10.63, 24.41], [-6.69, -6.61, 24.42], [-11.68, -9.38, 6.68], [-9.34, -7.53, 6.69], [-9.59, -9.54, 6.79], [-11.93, -7.36, 6.79], [-11.61, -6.57, 8.16], [-4.58, -10.34, 8.16], [-9.95, -6.25, 8.18], [-12.29, -10.66, 8.18], [-11.95, -7.35, 9.54], [-9.6, -9.56, 9.54], [-9.38, -7.51, 9.77], [-11.73, -9.4, 9.77], [-11.72, -6.57, 11.45], [-9.38, -10.34, 11.45], [-9.61, -6.75, 11.67], [-11.95, -10.16, 11.67], [-11.62, -9.37, 13.03], [-4.59, -7.54, 13.03], [-9.95, -9.08, 13.03], [-12.3, -7.84, 13.03], [-11.95, -10.16, 14.4], [-9.61, -6.75, 14.4], [-9.38, -10.34, 14.62], [-11.72, -6.57, 14.62], [-11.72, -9.39, 16.3], [-9.38, -7.52, 16.3], [-9.61, -9.56, 16.52], [-11.95, -7.35, 16.52], [-11.62, -6.55, 17.88], [-4.59, -10.36, 17.88], [-9.95, -6.26, 17.88], [-12.3, -10.65, 17.88], [-11.95, -7.35, 19.24], [-9.61, -9.56, 19.24], [-9.38, -7.52, 19.48], [-11.73, -9.39, 19.46], [-11.69, -6.67, 21.2], [-9.39, -10.23, 21.21], [-9.55, -6.81, 21.48], [-11.94, -10.09, 21.39], [-11.61, -9.4, 22.82], [-4.51, -7.55, 22.87], [-9.94, -9.06, 22.9], [-12.24, -7.86, 22.86], [-11.95, -10.32, 24.11], [-9.63, -6.63, 24.27], [-9.56, -10.35, 24.44], [-11.8, -6.27, 24.37], [-12.37, -10.08, 44.56], [-9.14, -1.84, 44.54], [-3.76, -3.76, 44.18], [-2.79, -1.1, 44.21], [-9.9, -11.2, 41.54], [-12.9, -10.46, 41.47], [-2.69, -1.04, 41.47], [-9.59, -2.17, 41.29], [-2.7, -1.04, 38.7], [-4.12, -4.04, 38.52], [-9.59, -2.16, 38.52], [-13.34, -10.79, 38.35], [-6.47, -9.61, 35.76], [-3.19, -1.34, 35.58], [-13.35, -10.73, 35.58], [-4.61, -4.33, 35.4], [-13.35, -10.67, 32.81], [-10.08, -2.39, 32.63], [-4.61, -4.27, 32.63], [-3.69, -1.64, 32.46], [-6.16, -0.54, 29.89], [-13.84, -11.0, 29.82], [-3.6, -1.58, 29.68], [-1.18, -2.74, 29.4], [-3.52, -1.45, 26.82], [-5.21, -4.53, 26.93], [-10.46, -2.53, 26.56], [-4.82, -11.16, 26.87], [-4.56, -6.32, 44.56], [-6.02, -9.36, 44.54], [-10.01, -11.27, 44.18], [-9.04, -8.62, 44.21], [-11.46, -7.44, 41.54], [-5.08, -6.7, 41.47], [-8.93, -8.55, 41.47], [-6.47, -9.69, 41.29], [-8.95, -8.55, 38.7], [-5.68, -0.28, 38.52], [-6.46, -9.67, 38.52], [-5.53, -7.03, 38.35], [-8.03, -5.86, 35.76], [-9.44, -8.85, 35.58], [-5.54, -6.97, 35.58], [-6.17, -0.58, 35.4], [-5.54, -6.91, 32.81], [-6.96, -9.91, 32.63], [-6.18, -0.51, 32.63], [-9.93, -9.15, 32.46], [-12.45, -8.04, 29.87], [-6.06, -7.25, 29.74], [-9.95, -9.16, 29.71], [-7.44, -10.22, 29.55], [-9.92, -9.31, 26.85], [-6.58, -0.86, 27.0], [-7.26, -10.05, 26.74], [-6.66, -7.43, 26.73], [-6.12, -2.56, 44.56], [-7.58, -5.6, 44.54], [-11.57, -7.51, 44.18], [-10.6, -4.86, 44.21], [-3.65, -3.68, 41.54], [-6.65, -2.95, 41.47], [-10.5, -4.79, 41.47], [-8.03, -5.93, 41.29], [-10.51, -4.8, 38.7], [-11.93, -7.79, 38.52], [-8.02, -5.91, 38.52], [-7.1, -3.28, 38.35], [-9.59, -2.1, 35.76], [-11.0, -5.09, 35.58], [-7.1, -3.21, 35.58], [-12.42, -8.09, 35.4], [-7.1, -3.16, 32.81], [-8.52, -6.15, 32.63], [-12.42, -8.03, 32.63], [-11.5, -5.39, 32.46], [-4.63, -4.2, 29.87], [-7.66, -3.58, 29.7], [-11.52, -5.39, 29.67], [-9.07, -6.56, 29.5], [-11.67, -5.5, 26.95], [-3.59, -8.34, 26.63], [-9.25, -6.64, 26.69], [-8.31, -4.0, 26.59]], "largest_force_eV_per_A": 0.059}, "run_times": ["structure search with the learned potential PET-MAD and D3 (276 atoms): 740 s on 16 vCPUs (AMD EPYC).", "r²SCAN+rVV10 potentials and edges of a bulk crystal in our DFT code, 2 runs (4 to 12 atoms): 4 to 14 s each on 16 vCPUs (AMD EPYC, Intel Xeon).", "HSE06 band edges of a bulk crystal in our DFT code (12 atoms): 14 s on 16 vCPUs (AMD EPYC).", "HSE06 band edges of a bulk crystal in our DFT code (4 atoms): 38 s on 16 vCPUs (Intel Xeon).", "r²SCAN+rVV10 relaxation of a slab in our DFT code, 3 runs (84 to 276 atoms): 119 to 772 s each on 16 vCPUs (AMD EPYC, Intel Xeon).", "r²SCAN+rVV10 single point of a slab in our DFT code, 3 runs (84 to 276 atoms): 102 to 457 s each on 16 vCPUs (AMD EPYC, Intel Xeon)."]}